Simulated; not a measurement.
{"property": "segregation of a dopant, solute or vacancy to a planar fault", "host": "NiAl", "host_structure": "B2", "fault": "antiphase boundary on (1 1 2), with a shift of 1/2[1 1 -1]", "guest": "Ti on a site of Al", "series": ["Guests on sites of Al at the antiphase boundary on (1 1 2), with a shift of 1/2[1 1 -1] in B2 NiAl"], "definition": "A segregation energy is that of the cell with the guest at a site, less that with it at the reference, 12.3 Å from the fault's middle. A negative one means that the fault binds the guest.", "method": "r²SCAN, with plane waves and PAW, in a fixed periodic cell of 168 sites, in which the faults lie 25 Å apart and the guest 8.1 Å from its images. The learned potential PET-MAD, which knows no charge, relaxed 15 starts, with the guest or its neighbours pushed off each site. r²SCAN relaxed every atom, from each ideal site, keeping each start's symmetry. The plane waves faded out smoothly about a cutoff of 480 eV, with Gaussian smearing of 0.2 eV, and energies are taken to zero width. It was relaxed on 3×3×1 k-points, and its energy is on 9×7×2. The DFT code's search for lower electronic states ran on each final structure, on the coarser mesh, and included magnetic ones. PBEsol and RPBE repeated the main sites as single points on r²SCAN's structures, at 360 and 360 eV. The structures were scaled by 0.999 for PBEsol and 1.018 for RPBE, which brings the pure host to that functional's own volume. There is no spin–orbit coupling, and no vibration or temperature. Neighbours are listed out to 3.03 Å, or to 1.22 times the nearest one's distance if that is more.", "known_errors": "These segregation energies haven't been checked against measurements. Wider or longer cells, or denser k-meshes, moved the energies of ten substitutional solutes in nonmagnetic elemental metals by 0.005 eV (5%) on average, and at most by 0.02. Larger cells weren't tried in compounds. A search with three times the starts and no symmetry changed one of 13 cases drawn at random, none of them an interstitial, by over 0.01 eV. That was Ni in TiN, by 0.06, which can leave its site in several directions. A metal's expansion is an estimate, corrected by the finer mesh's stress and a guessed stiffness, and can differ by 0.05 Å from its relaxed structure's.", "segregation_energy_on_the_site_nearest_the_fault's_middle_eV": {"r2SCAN": -0.201, "PBEsol": -0.202, "RPBE": -0.187}, "agreement": "The methods agree on the sign. They span 0.015, or 8% of their mean size.", "sites": [{"height_ang": -0.64, "segregation_energy_eV": {"r2SCAN": -0.201, "PBEsol": -0.202, "RPBE": -0.187}, "r2SCAN": {"without_the_guest": {"neighbours_ang": "2 Ni at 2.422, 1 Ni at 2.462, 1 Ni at 2.471, 1 Ni at 2.496, 1 Al at 2.655, 2 Al at 2.712, 2 Ni at 2.738, 1 Al at 2.740, 2 Al at 3.000", "bader_charge_e": 1.58}, "neighbours_ang": "2 Ni at 2.446, 1 Ni at 2.450, 1 Ni at 2.492, 1 Ni at 2.515, 1 Al at 2.653, 2 Al at 2.718, 1 Ni at 2.735, 1 Ni at 2.740, 1 Al at 2.831, 2 Al at 2.995", "move_off_the_site_ang": 0.06, "bader_charge_e": 1.3, "segregation_on_the_coarser_mesh_eV": -0.218}}, {"height_ang": -1.78, "segregation_energy_eV": {"r2SCAN": -0.191, "PBEsol": -0.182, "RPBE": -0.167}, "r2SCAN": {"without_the_guest": {"neighbours_ang": "1 Ni at 2.448, 3 Ni at 2.457, 2 Ni at 2.483, 1 Ni at 2.513, 1 Al at 2.655, 2 Al at 2.797, 1 Al at 2.883, 1 Ni at 2.982, 2 Al at 3.000", "bader_charge_e": 1.8}, "neighbours_ang": "2 Ni at 2.458, 1 Ni at 2.478, 2 Ni at 2.495, 2 Ni at 2.524, 1 Al at 2.646, 2 Al at 2.857, 1 Ni at 2.896, 1 Al at 2.957, 2 Al at 2.970", "move_off_the_site_ang": 0.09, "bader_charge_e": 1.36, "segregation_on_the_coarser_mesh_eV": -0.204}}, {"height_ang": -2.92, "segregation_energy_eV": {"r2SCAN": -0.036}, "r2SCAN": {"without_the_guest": {"neighbours_ang": "1 Ni at 2.468, 4 Ni at 2.478, 2 Ni at 2.495, 1 Ni at 2.602, 1 Al at 2.740, 2 Al at 2.797, 1 Al at 2.849, 2 Al at 2.888", "bader_charge_e": 1.93}, "neighbours_ang": "2 Ni at 2.466, 1 Ni at 2.478, 3 Ni at 2.490, 1 Ni at 2.499, 1 Ni at 2.561, 1 Al at 2.789, 2 Al at 2.828, 1 Al at 2.884, 2 Al at 2.902", "move_off_the_site_ang": 0.01, "bader_charge_e": 1.4, "segregation_on_the_coarser_mesh_eV": -0.04}}, {"height_ang": -11.12, "segregation_energy_eV": {"r2SCAN": 0.005}, "r2SCAN": {"without_the_guest": {"neighbours_ang": "8 Ni at 2.481, 6 Al at 2.863", "bader_charge_e": 1.94}, "neighbours_ang": "3 Ni at 2.482, 5 Ni at 2.486, 5 Al at 2.884, 1 Al at 2.890", "move_off_the_site_ang": 0.0, "bader_charge_e": 1.41, "segregation_on_the_coarser_mesh_eV": 0.002}}, {"height_ang": -12.29, "role": "the reference", "stands_at_eV": 0.0, "r2SCAN": {"without_the_guest": {"neighbours_ang": "8 Ni at 2.481, 6 Al at 2.863", "bader_charge_e": 1.94}, "neighbours_ang": "4 Ni at 2.483, 4 Ni at 2.487, 4 Al at 2.883, 2 Al at 2.889", "move_off_the_site_ang": 0.0, "bader_charge_e": 1.41}}], "relaxation_volume_at_the_reference_from_the_cell's_pressure_r2SCAN_ang3": 3.5, "clean_fault_r2SCAN": {"energy_mJ_per_m2": 826, "expansion_along_the_normal_ang": 0.14, "volume_for_each_site_ang3": 11.81}, "perfect_crystal_r2SCAN": {"space_group": "Pm-3m (221)", "unstrained_cell_to_which_the_indices_refer": {"a_ang": 2.864, "b_ang": 2.864, "c_ang": 2.864, "alpha": 90.0, "beta": 90.0, "gamma": 90.0}, "bulk_modulus_at_fixed_shape_and_sites_GPa": 176}, "structures_r2SCAN": {"about": "The atoms are those nearest the guest, in Å from it, with z along the fault's normal.", "cell_ang": [[8.1, 0.0, 0.0], [0.0, 9.921, 0.0], [-2.025, -2.5, 24.695]], "at_a_height_of_-0.64_ang": ["Ti 0.000 0.000 0.000", "Ni 2.004 -0.662 -1.233", "Ni -2.008 -0.661 -1.230", "Ni 0.003 2.449 0.067", "Ni -0.001 0.931 -2.312", "Ni 0.000 -2.514 0.055", "Al -0.002 -0.765 2.540", "Al -2.061 1.132 1.363", "Al 2.060 1.137 1.363", "Ni 2.034 -1.352 1.232", "Ni -2.036 -1.356 1.233", "Al -0.001 -1.555 -2.366", "Al 2.029 1.851 -1.194", "Al -2.029 1.853 -1.192", "Ni -0.001 1.735 2.512", "Al 2.021 -3.105 -1.218", "Al -2.023 -3.104 -1.217", "Al 4.048 -0.024 -0.073", "Al 2.022 0.141 -3.527", "Ni -0.001 -3.204 2.506", "Al -2.023 0.141 -3.526", "Al -0.001 3.406 -2.345", "Ni 2.031 0.154 3.624", "Ni -2.034 0.153 3.625", "Ni -2.015 3.617 1.219", "Ni 2.015 3.622 1.220", "Al 2.027 -3.837 1.340", "Al -2.028 -3.840 1.340"], "at_the_reference": ["Ti 0.000 0.000 0.000", "Ni 0.000 2.481 0.000", "Ni 0.000 -2.481 0.000", "Ni 0.000 0.825 -2.344", "Ni 0.000 -0.825 2.344", "Ni -2.026 0.828 1.179", "Ni 2.026 -0.828 -1.179", "Ni -2.027 -0.830 -1.178", "Ni 2.027 0.830 1.178", "Al -2.039 -1.663 1.179", "Al -2.039 1.662 -1.178", "Al 2.039 -1.662 1.178", "Al 2.039 1.663 -1.179", "Al 0.000 -1.667 -2.359", "Al 0.000 1.667 2.359", "Al 0.000 3.300 -2.342", "Al 0.000 -3.300 2.342", "Al -2.022 3.305 1.172", "Al -2.022 -3.306 -1.171", "Al 2.022 3.306 1.171", "Al 2.022 -3.305 -1.172", "Al 4.050 0.000 0.000", "Al -2.022 0.003 3.515", "Al -2.023 -0.004 -3.514", "Al 2.023 0.004 3.514", "Al 2.022 -0.003 -3.515"]}, "run_times": ["r²SCAN relaxation of the perfect crystal, in the DFT code (2 atoms): 16 s on 8 vCPUs (AMD EPYC).", "a search of a boundary's structures on the learned potential PET-MAD (42 atoms): 54 s on 16 vCPUs (AMD EPYC).", "r²SCAN relaxation of a fault, with single points of it and of the perfect crystal, in the DFT code (42 atoms): 952 s on 16 vCPUs (AMD EPYC).", "a search of a guest's sites and forms on the learned potential PET-MAD (168 atoms): 44 s on 16 vCPUs (Intel Xeon).", "r²SCAN runs of the wide cell without a guest, in the DFT code, 2 runs (168 atoms): 463 to 805 s each on 16 vCPUs (Intel Xeon, Intel Xeon 6975P-C).", "r²SCAN relaxation and single point of a guest at one site, in the DFT code, 5 runs (168 atoms): 1,000 to 2,622 s each on 32 vCPUs (AMD EPYC, AMD EPYC 9755, Intel Xeon).", "PBEsol search for the perfect crystal's volume, in the DFT code (2 atoms): 5 s on 8 vCPUs (AMD EPYC).", "PBEsol single points on r²SCAN's structures, in the DFT code, 3 runs (168 atoms): 643 to 1,244 s each on 16 vCPUs (Intel Xeon 6975P-C).", "RPBE search for the perfect crystal's volume, in the DFT code (2 atoms): 7 s on 8 vCPUs (AMD EPYC).", "RPBE single points on r²SCAN's structures, in the DFT code (168 atoms): 1,356 s on 16 vCPUs (Intel Xeon Platinum 8259CL).", "RPBE single points on r²SCAN's structures, in the DFT code, 2 runs (168 atoms): 782 to 859 s each on 32 vCPUs (AMD EPYC 9755)."]}